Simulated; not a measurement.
{"formula": "KCmSe2", "space_group": "R-3m", "property": "Bader charges", "method": {"name": "r²SCAN+rVV10, with Bader's analysis of the density", "program": "our DFT code", "known_error": "In our tests on over 100 crystals, our DFT code's and VASP's mean charges of an element differed by 0.01 e in the median, and by about 0.3 e at most, in perchlorates, where our DFT code's match a calculation with all the electrons."}, "notes": ["A Bader charge is not an oxidation state: in a salt it's usually smaller, and in an alloy it also counts how the atoms share the space.", "Our own script averages the atoms' charges, and gives any maximum of the density on a bond between two like atoms of a non-metal or metalloid to those atoms.", "The values leave out spin–orbit coupling.", "The remaining notes are on the crystal's structure and ground state.", "Nearly all the compounds of Cm from which the hull is built are copies of like elements' compounds, so a missing competing phase is likelier than usual.", "The gap in r²SCAN+rVV10 is typically 20 to 30% too narrow, by our tests.", "With spin–orbit coupling a gap in r²SCAN+rVV10 is usually too narrow, so it needn't be nearer the real one than the gap without.", "r²SCAN+rVV10 can choose the wrong magnetic order, or give one to a crystal that really has none."], "values": {"mean_charges_e": {"K": 0.8, "Cm": 1.78, "Se": -1.29}, "mean_basin_volumes_Å3": {"K": 21.4, "Cm": 20.7, "Se": 38.4}}, "structure": {"cell": {"a": 4.26, "c": 22.684}, "sites": [["K", "3a", 0, 0, 0], ["Cm", "3b", 0, 0, 0.5], ["Se", "6c", 0, 0, 0.2372]], "relaxed_in": "r²SCAN+rVV10", "starting_structure": "a guess, made by putting other elements into another crystal's structure, with its cell estimated from like compounds, by learned potentials and a fit to DFT's volumes"}, "ground_state": {"method": "r²SCAN+rVV10", "program": "our DFT code", "energy_above_hull_meV_per_atom": 0, "magnetic_order": "antiferromagnetic"}, "run_times": {"this_property": ["Our DFT code, r²SCAN+rVV10 single point with Bader charges (16 atoms, 128 k-points, spin-polarised): 88 s on 16 vCPUs (Intel Xeon)."]}}